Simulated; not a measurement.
{"subject": "a clean grain boundary", "material": "TaN (WC type)", "boundary": "(50-53) twin boundary", "method": "Plane-wave PAW DFT in our DFT code, at 0 K, without vibrations or spin–orbit coupling. The cell is a periodic bicrystal of 120 atoms, with two equivalent boundaries about 14 Å apart. r²SCAN relaxed its atoms (to 0.01 eV/Å, from a shaken start in place of the program's test for saddles) and its third vector, with the other two held at r²SCAN's bulk lattice. The boundary's energy is the bicrystal's excess over the perfect crystal, on the same k-points in the plane. The work of separation is the energy to part one boundary into two faces in the same repeat, so it has no plastic work and no larger reconstruction. The faces are as the cut leaves them, and may keep part of the boundary. r²SCAN relaxed the faces on a coarser mesh, and their energy is on the bicrystal's. The values in PBEsol and RPBE are single points on r²SCAN's structures, scaled evenly to each method's own bulk volume. The bicrystal's mesh has 80 k-points, a Gaussian smearing of 0.15 eV is extrapolated to none, and the smooth cutoff's middle is 510 eV in r²SCAN, 480 eV in PBEsol and 480 eV in RPBE. The search for lower electronic states was on for these energies.", "search": "Potentials only proposed the structures. 3,852 trials, many with annealing, varied the grains' slide and the boundary's number of atoms, in repeats of up to 2 coincidence cells, at the crystal's own composition. Most ran on the learned potential NEP89, and the learned potential PET-MAD ranked the best. The first two searches, which were independent, did not end on the same energy. r²SCAN relaxed 4 candidates, and this is the lowest that ended soundly, or the simplest within 0.003 J/m² plus 0.7% of it. The cut is the weakest that the potential found among 89 flat and wavy ones, with the two weakest compared in r²SCAN.", "lab_check": "Our energies of conducting compounds' boundaries have no lab check, as we found no usable measurement.", "our_tests": "These are of samples from all our crystals. Of 62 boundaries searched again, about three times as long and from other seeds, 4 fell by 3 to 5% in energy and no other by over 1%. In 30, grains 1.7 times as thick changed the energy by 1.3% on average (at most 6.5%), and the excess volume by 0.03 Å (10% of its mean). Relaxing 13 again, with no symmetry and the program's own tolerances and test for saddles, left 12 within 0.5%, while one grain of the other transformed. On six, VASP's r²SCAN was within 3% of our DFT code's in the work of separation, and in the energy within 4%, or 0.003 J/m² for a twin of 0.02.", "doubts": ["Its work of separation is an upper bound, as a larger repeat or a further search may find a weaker cut.", "Some of these results are doubtful; see the notes after them."], "geometry": {"relation": "The upper grain is the lower one turned by 180° about the boundary's normal.", "disorientation_deg": 56, "lower_grain's_directions": {"x": "[1-210]", "y": "[3 0 -3 -10]"}, "r²SCAN_lattice_constants_A": [2.937, 2.937, 2.885], "in_series": ["twins by 180° on planes through [1-210], at 124° (twice the plane's angle to (0001))"]}, "boundary_energy_J_m2": {"r²SCAN": 2.756, "PBEsol": 2.727, "RPBE": 2.316}, "work_of_separation_J_m2": {"r²SCAN": 3.89, "PBEsol": 4.13, "RPBE": 3.21}, "agreement": "The methods agree on the sign of the boundary's energy, and span 16% of r²SCAN's value. The methods agree on the sign of the work of separation, and span 24% of r²SCAN's value.", "r²SCAN_plain_faces": {"about": "r²SCAN relaxed the perfect crystal's slab, 14 Å thick or more and in its smallest repeat, at the flat cut on this plane that the potential found weakest. Where the grains' planes differ, it's the mean of their two slabs. The work to those faces is the work of that cleaving less the boundary's energy.", "work_of_cleaving_the_perfect_crystal_J_m2": 6.34, "work_of_separation_to_those_faces_J_m2": 3.59}, "r²SCAN_form": {"about": "A bond joins unlike atoms within 2.78 Å, so any between like atoms go uncounted. An atom is disturbed if its nearest shells, of twelve or more atoms, lie, as a root mean square, over a tenth of the shortest bond from their places in either grain. A hole's radius is the distance from its middle to the nearest nucleus. Counts are for one boundary.", "excess_volume_A3_per_A2": 0.54, "repeat_in_coincidence_cells": 1, "repeat's_area_A2": 47.9, "the_boundary's_plane_is": "no mirror or glide plane", "disturbed_atoms_per_nm2": 52.2, "net_bonds_missing_per_nm2": 18.8, "bonds_cut_in_separation_per_nm2": 14.6, "shortest_distances_A": {"bicrystal": {"N–N": 2.66, "N–Ta": 2.01, "Ta–Ta": 2.76}, "bulk": {"N–N": 2.88, "N–Ta": 2.23, "Ta–Ta": 2.88}}, "roomiest_hole's_radius_A": {"bicrystal": 2.43, "bulk": 1.84}}, "r²SCAN_sites": {"about": "The 12 most disturbed of the boundary's unlike sites, and then the bulk's.", "columns": ["element", "height_over_the_boundary_A", "in_each_repeat", "bonds", "shortest_bond_A", "mean_bond_A", "voronoi_volume_A3", "bader_charge_e"], "rows": [["Ta", -0.04, 1, 5, 2.05, 2.17, 11.8, 1.74], ["Ta", 0.51, 1, 3, 2.01, 2.11, 15.2, 0.88], ["N", -0.64, 1, 6, 2.17, 2.27, 11.3, -1.67], ["N", 1.36, 1, 5, 2.13, 2.15, 12.1, -1.71], ["Ta", 0.58, 1, 5, 2.12, 2.17, 11.9, 1.58], ["N", -2.08, 1, 5, 2.05, 2.12, 10.2, -1.64], ["N", 0.92, 1, 5, 2.19, 2.2, 11.6, -1.65], ["Ta", 0.75, 1, 5, 2.15, 2.29, 14.8, 1.47], ["N", 0.82, 1, 5, 2.06, 2.11, 10.1, -1.67], ["Ta", -1.06, 1, 5, 2.12, 2.24, 12.7, 1.61], ["Ta", -1.01, 1, 5, 2.06, 2.17, 13.2, 1.57], ["Ta", -2.03, 1, 5, 2.1, 2.15, 11.4, 1.45], ["Ta", "bulk", null, 6, 2.23, 2.23, 10.8, 1.66], ["N", "bulk", null, 6, 2.23, 2.23, 10.8, -1.66]]}, "r²SCAN_other_forms": [{"repeat_in_coincidence_cells": 1, "boundary_energy_J_m2": 2.83, "excess_volume_A3_per_A2": 0.68}, {"repeat_in_coincidence_cells": 2, "boundary_energy_J_m2": 2.925, "excess_volume_A3_per_A2": 0.57}], "r²SCAN_structure": {"about": "The relaxed bicrystal, in Cartesian Å. One boundary lies at z = 14.02, and the other at about 0.", "cell": [[2.937, 0.0, 0.0], [1.468, 16.317, 0.0], [0.0, 0.0, 28.05]], "atoms": ["Ta 1.47 4.94 0.51", "Ta 1.47 15.84 0.58", "Ta 2.94 9.84 0.75", "N 2.94 14.27 0.82", "N 1.47 8.22 0.92", "N 2.94 1.55 1.36", "N 2.94 11.66 1.89", "Ta 1.47 13.33 1.94", "Ta 2.94 7.27 2.23", "N 1.47 5.66 2.38", "Ta 1.47 0.90 2.76", "N 1.47 15.49 2.77", "N 2.94 9.22 3.18", "Ta 1.47 10.85 3.25", "Ta 2.94 4.63 3.60", "N 1.47 2.96 3.66", "N 1.47 12.92 4.09", "Ta 2.94 14.62 4.15", "N 2.94 6.71 4.48", "Ta 1.47 8.36 4.59", "N 1.47 0.40 4.93", "Ta 2.94 2.10 4.99", "N 1.47 10.40 5.45", "Ta 2.94 12.06 5.51", "N 2.94 4.18 5.81", "Ta 1.47 5.83 5.90", "N 2.94 14.14 6.31", "Ta 1.47 15.83 6.34", "N 1.47 7.89 6.79", "Ta 2.94 9.55 6.89", "N 2.94 1.61 7.14", "Ta 1.47 3.30 7.23", "N 2.94 11.59 7.73", "Ta 1.47 13.25 7.74", "N 1.47 5.36 8.09", "Ta 2.94 7.02 8.22", "N 1.47 15.35 8.48", "Ta 1.47 0.72 8.52", "N 2.94 9.08 9.11", "Ta 1.47 10.74 9.21", "N 1.47 2.83 9.36", "Ta 2.94 4.49 9.50", "Ta 2.94 14.47 9.90", "N 1.47 12.77 10.00", "N 2.94 6.52 10.39", "Ta 1.47 8.19 10.54", "N 1.47 0.27 10.62", "Ta 2.94 1.94 10.72", "N 1.47 10.24 11.47", "Ta 2.94 11.95 11.57", "N 2.94 4.00 11.67", "Ta 1.47 5.63 11.85", "N 2.94 14.23 11.94", "Ta 1.47 15.73 12.00", "N 1.47 7.62 12.63", "N 2.94 1.45 12.72", "Ta 2.94 9.12 12.96", "Ta 1.47 3.00 13.02", "N 1.47 12.49 13.38", "Ta 2.94 14.08 13.98", "Ta 2.94 11.38 14.54", "Ta 2.94 0.48 14.60", "Ta 1.47 6.48 14.78", "N 1.47 2.05 14.85", "N 2.94 8.10 14.94", "N 1.47 14.76 15.39", "N 1.47 4.65 15.92", "Ta 2.94 2.99 15.96", "Ta 1.47 9.05 16.25", "N 2.94 10.66 16.41", "Ta 2.94 15.41 16.79", "N 2.94 0.83 16.79", "N 1.47 7.09 17.20", "Ta 2.94 5.47 17.27", "Ta 1.47 11.68 17.63", "N 2.94 13.36 17.68", "N 2.94 3.40 18.12", "Ta 1.47 1.69 18.17", "N 1.47 9.61 18.51", "Ta 2.94 7.96 18.61", "N 2.94 15.92 18.96", "Ta 1.47 14.22 19.02", "N 2.94 5.92 19.48", "Ta 1.47 4.25 19.54", "N 1.47 12.14 19.84", "Ta 2.94 10.48 19.93", "N 1.47 2.18 20.33", "Ta 2.94 0.49 20.37", "N 2.94 8.43 20.81", "Ta 1.47 6.77 20.92", "N 1.47 14.70 21.16", "Ta 2.94 13.02 21.26", "N 1.47 4.73 21.76", "Ta 2.94 3.07 21.76", "N 2.94 10.95 22.12", "Ta 1.47 9.29 22.24", "N 2.94 0.97 22.51", "Ta 2.94 15.60 22.55", "N 1.47 7.24 23.13", "Ta 2.94 5.58 23.24", "N 2.94 13.49 23.38", "Ta 1.47 11.83 23.53", "Ta 1.47 1.85 23.92", "N 2.94 3.55 24.03", "N 1.47 9.80 24.42", "Ta 2.94 8.13 24.57", "N 2.94 16.05 24.65", "Ta 1.47 14.37 24.75", "N 2.94 6.08 25.50", "Ta 1.47 4.37 25.59", "N 1.47 12.32 25.69", "Ta 2.94 10.69 25.87", "N 1.47 2.09 25.97", "Ta 2.94 0.59 26.02", "N 2.94 8.69 26.65", "N 1.47 14.87 26.74", "Ta 1.47 7.20 26.99", "Ta 2.94 13.32 27.04", "N 2.94 3.83 27.41", "Ta 1.47 2.23 28.01"]}, "notes_on_the_results": {"doubts": ["Few or none of the search's random starts led straight to this form, so a lower one may well exist.", "In r²SCAN, PBEsol and RPBE the cleaved cell is spin-polarised."]}, "run_times": ["search for the boundary's low forms, on the learned potential NEP89 (in LAMMPS) and the learned potential PET-MAD, 4 runs: 1,272 to 1,728 s each on 16 vCPUs (AMD EPYC).", "r²SCAN relaxation of the bulk, in our DFT code (2 atoms): 33 s on 16 vCPUs (AMD EPYC).", "r²SCAN relaxation of one form of the boundary, with single points of it and of the perfect crystal, in our DFT code, 3 runs (120 atoms): 1,392 to 3,207 s each on 16 vCPUs (AMD EPYC, AMD EPYC 9755, Intel Xeon 6975P-C).", "r²SCAN relaxation of one form of the boundary, with single points of it and of the perfect crystal, in our DFT code (240 atoms): 4,534 s on 32 vCPUs (AMD EPYC 9755).", "r²SCAN single points of the bicrystal and the perfect crystal, in our DFT code, in which at least one calculation stopped for want of memory: 7,136 s on 32 vCPUs (AMD EPYC 9755).", "r²SCAN single points of the bicrystal and the perfect crystal, in our DFT code, 3 runs (120 to 240 atoms): 170 to 304 s each on one H100.", "search for the weakest cut, on the learned potential PET-MAD (120 atoms): 133 s on 16 vCPUs (Intel Xeon).", "r²SCAN relaxation and single point of the cleaved cell, in our DFT code, in which at least one calculation stopped for want of memory, 2 runs (120 atoms): 10,419 to 25,806 s each on 32 vCPUs (AMD EPYC, AMD EPYC 9755).", "r²SCAN relaxation and single point of the cleaved cell, in our DFT code, 3 runs (64 to 120 atoms): 659 to 2,319 s each on one H100.", "PBEsol relaxation of the bulk, in our DFT code (2 atoms): 27 s on 16 vCPUs (AMD EPYC).", "PBEsol single points of the bicrystal and the perfect crystal, in our DFT code (62 atoms): 98 s on one H100.", "PBEsol single point of the cleaved cell, in our DFT code (120 atoms): 360 s on one H100.", "RPBE relaxation of the bulk, in our DFT code (2 atoms): 26 s on 16 vCPUs (AMD EPYC).", "RPBE single points of the bicrystal and the perfect crystal, in our DFT code (120 atoms): 98 s on one H100.", "RPBE single point of the cleaved cell, in our DFT code (120 atoms): 450 s on one H100.", "search for the perfect crystal's weakest flat cut, on the learned potential PET-MAD (64 atoms): 44 s on 8 vCPUs (Intel Xeon)."]}